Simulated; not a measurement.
{"series": "Single impacts of Kr at 25 eV on Mo(110), along the normal, aimed at point 1 of an evenly scattered sequence", "what_changes": "the surface's ending or coverage, and with it the atoms at the aim", "about": "These values are gathered from the members' own records, and the series may have further members that aren't given here. A pair of members is compared in the methods that have both. The methods disagree on it if two put it in opposite orders, each by more than any stated margin, and it's otherwise too close to tell if one is within that margin. Signs are counted likewise. A percentage is null where the mean size is within the margin. Agreement between methods doesn't show that they're right.", "quantities": [{"quantity": "the share of its energy that the projectile takes away, in %", "methods_and_checks": [{"for": ["Mo(110), with half a layer of O in threefold hollows (2×1)"], "about": "Each value is from one trajectory of a neutral atom into a slab at rest, by Born–Oppenheimer dynamics in VASP in the functional that is named. It hasn't been checked against measurements. The periodic cells are small, which can change what leaves and the damage. Such cells were tested against much larger ones with Ar, on a learned potential. Where either cell lost an atom off its top, both lost as many in about 70%. The counts of broken bonds differed by 28% of their mean. Bonds are judged by distance."}, {"for": ["bare Mo(110)"], "about": "Each value is from one trajectory of a neutral atom into a slab at rest, by Born–Oppenheimer dynamics in VASP in the functional that is named. In r²SCAN this method passed our check against measured scattering and trapping of noble gases on Pt and W, which doesn't test damage or sputtering. The periodic cells are small, which can change what leaves and the damage. Such cells were tested against much larger ones with Ar, on a learned potential. Where either cell lost an atom off its top, both lost as many in about 70%. The counts of broken bonds differed by 28% of their mean. Bonds are judged by distance."}], "members": [{"member": "Mo(110), with half a layer of O in threefold hollows (2×1)", "note": "In r²SCAN: The Kr is reflected, and keeps 2.67 eV (10.7% of its energy). Nothing else leaves within 376 fs. No bond is left broken or new.", "r²SCAN": 10.7, "PBEsol": 9.4, "RPBE": 12.8}, {"member": "bare Mo(110)", "note": "In r²SCAN: The Kr is reflected, and keeps 3.03 eV (12.1% of its energy). Nothing else leaves within 393 fs. No bond is left broken or new.", "r²SCAN": 12.1}]}, {"quantity": "the projectile's greatest depth beneath the top layer of Mo atoms, in Å", "methods_and_checks": [{"for": ["Mo(110), with half a layer of O in threefold hollows (2×1)"], "about": "Each value is from one trajectory of a neutral atom into a slab at rest, by Born–Oppenheimer dynamics in VASP in the functional that is named. It hasn't been checked against measurements. That layer's height is the one above which the slab at rest has about one such atom per 30 Å²."}, {"for": ["bare Mo(110)"], "about": "Each value is from one trajectory of a neutral atom into a slab at rest, by Born–Oppenheimer dynamics in VASP in the functional that is named. In r²SCAN this method passed our check against measured scattering and trapping of noble gases on Pt and W, which doesn't test damage or sputtering. That layer's height is the one above which the slab at rest has about one such atom per 30 Å²."}], "members": [{"member": "Mo(110), with half a layer of O in threefold hollows (2×1)", "note": "Its highest Mo, which is bonded to 10 Mo and 2 O, lies 0.0 Å above that layer, and its highest atom of any kind 1.1 Å.", "r²SCAN": -0.95, "PBEsol": -0.92, "RPBE": -0.95}, {"member": "bare Mo(110)", "note": "Its highest Mo, which is bonded to 10 Mo, lies 0.0 Å above that layer, and its highest atom of any kind 0.0 Å.", "r²SCAN": -0.99}]}, {"quantity": "the greatest kinetic energy of any of the slab's atoms, in eV", "methods_and_checks": [{"for": ["Mo(110), with half a layer of O in threefold hollows (2×1)"], "about": "Each value is from one trajectory of a neutral atom into a slab at rest, by Born–Oppenheimer dynamics in VASP in the functional that is named. It hasn't been checked against measurements."}, {"for": ["bare Mo(110)"], "about": "Each value is from one trajectory of a neutral atom into a slab at rest, by Born–Oppenheimer dynamics in VASP in the functional that is named. In r²SCAN this method passed our check against measured scattering and trapping of noble gases on Pt and W, which doesn't test damage or sputtering."}], "members": [{"member": "Mo(110), with half a layer of O in threefold hollows (2×1)", "r²SCAN": 9.65, "PBEsol": 9.85, "RPBE": 9.44}, {"member": "bare Mo(110)", "r²SCAN": 11.57}]}, {"quantity": "the potential energy at the step with the greatest force on the projectile, in eV", "methods_and_checks": ["Single points in VASP on structures from one r²SCAN trajectory for each member, counted from the slab at rest and the projectile far away. All the methods share those structures, and what an impact leaves is partly chance, so their agreement doesn't make a jump between members a trend. No such energy has been checked against a measurement."], "members": [{"member": "Mo(110), with half a layer of O in threefold hollows (2×1)", "r²SCAN": 12.43, "r²SCAN+rVV10": 12.15, "PBEsol": 11.45, "RPBE": 13.11}, {"member": "bare Mo(110)", "r²SCAN": 12.36, "r²SCAN+rVV10": 12.1, "PBEsol": 11.38, "RPBE": 13.04}], "agreement": {"margin": 0.2, "all methods": {"on_each_member's_sign": {"agree": 2, "disagree": 0}, "on_each_pair's_order": {"agree": 0, "disagree": 0, "too_close_to_tell": 1}}, "r²SCAN+rVV10 against r²SCAN": {"on_each_member's_sign": {"agree": 2, "disagree": 0}, "on_each_pair's_order": {"agree": 0, "disagree": 0, "too_close_to_tell": 1}, "mean_difference": -0.27, "mean_absolute_difference_as_percent_of_the_mean_size": 2.2, "mean_absolute_difference_in_changes_between_members_as_percent_of_their_mean_size": null}, "PBEsol against r²SCAN": {"on_each_member's_sign": {"agree": 2, "disagree": 0}, "on_each_pair's_order": {"agree": 0, "disagree": 0, "too_close_to_tell": 1}, "mean_difference": -0.98, "mean_absolute_difference_as_percent_of_the_mean_size": 7.9, "mean_absolute_difference_in_changes_between_members_as_percent_of_their_mean_size": null}, "RPBE against r²SCAN": {"on_each_member's_sign": {"agree": 2, "disagree": 0}, "on_each_pair's_order": {"agree": 0, "disagree": 0, "too_close_to_tell": 1}, "mean_difference": 0.68, "mean_absolute_difference_as_percent_of_the_mean_size": 5.5, "mean_absolute_difference_in_changes_between_members_as_percent_of_their_mean_size": null}}}]}